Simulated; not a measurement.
{"material": "Cmcm Hf₃AlN(001) on P6₃/mmc MoSe₂(0001)", "family": "metals on semiconductors and insulators", "design": {"substrate": "MoSe2", "film": "Hf3AlN", "fit": 1}, "method": "One abrupt interface between two stoichiometric slabs in vacuum, at 0 K, with the film strained to the substrate. Indices are on the axes of each space group's standard setting. Each crystal was relaxed beforehand in r²SCAN+rVV10 in VASP. The learned potential PET-MAD ranked its faces and endings, and with D3 chose the arrangement, and but for magnetic metals and some other magnets set the film's thinning and inner displacements and each slab's far face, which DFT holds as they are. r²SCAN+rVV10 in our DFT code (PAW, 480 eV, dipole correction) relaxed up to 6 Å on each side of the interface, and the same atoms of each slab alone, for up to three pairs of endings. The values are those of the pair with the highest work of separation less the cost of its two cuts, which is the potential's less what the bare slabs gain in DFT. Band edges are those of the unstrained bulk crystals in HSE06, plus any spin–orbit shift from r²SCAN in VASP, lined up by the atoms' potentials in each slab's middle, and followed to the interface along any field there.", "check_against_measurements": {"summary": "The barriers were compared with published measurements on 249 pairs, whatever face was measured and with a pair's two barriers related by its measured gap, and were 0.45 eV off for electrons and 0.53 for holes (root mean square), with the largest misses on wide gaps. Their differences between two substrates under one metal beat predicting none, though for electrons only narrowly without the gaps of over 5 eV, but those between two metals on one substrate didn't: they were 0.44 eV off against 0.38, though 70% of those measured at 0.2 eV or more had the right sign. The works were compared with those of 62 pairs, mostly from liquid drops on ceramics or glass and then raised by 28% (the median by which the solid metals' calculated surface energies exceed their liquids' measured surface tensions), and were 0.76 J/m² too high on average, most of all on nitrides, SiC and diamond, and their differences were worse than predicting none (1.04 against 0.54 J/m²). The dipole is unchecked. Where two metals' barriers were calculated to differ by 0.65 eV or more, the measured difference was typically a third of that, so a ranking of metals is the calculation's, and may not hold in real contacts. The 25 electron barriers that were calculated at 0.6 eV or less, with 1.5 eV or more for holes, were 0.5 eV too low on average. About a fifth of the library was added after this comparison: most of its magnets, ordered alloys and semimetals, every crystal of over 24 atoms, and those with Pr, Nd or a noble gas. Eleven electron barriers with those metals, seven of them Cr's, were then 0.77 eV off, or 0.43 without Cr on BN, which was 2.2 eV too low. Three more were stopped unfinished.", "properties": {"electron barrier": {"bar": "missed, with an error in a change of substrate of 0.63 eV, against a bar of 0.40 and 1.31 for predicting no change", "least_change_taken_as_resolved": "0.65 eV"}, "hole barrier": {"bar": "missed, with an error in a change of substrate of 0.80 eV, against a bar of 0.40 and 1.71 for predicting no change", "least_change_taken_as_resolved": "0.8 eV"}}, "failed": {"a barrier's change between two metals on one substrate": "an error of 0.44 eV, against a bar of 0.40 and 0.38 for predicting no change", "work of separation": "an error in a change of 1.04 J/m², against a bar of 0.45 and 0.54 for predicting no change"}}, "known_limit": "Against measurements of liquid metals on crystals with a gap, this method's works of separation did worse than predicting no change. They are those of ideal, clean faces, and can be many times the measured ones, above all on diamond, SiC and nitrides.", "warnings": ["Nothing tests how far the two crystals would react in time, or whether this interface could be grown. Other faces, endings or oxygen contents can give very different values."], "substrate": {"formula": "MoSe2", "space_group": "P6_3/mmc", "lattice_lengths_A": [3.31, 3.31, 13.126], "face": "(0001)", "cells_in_the_ending": 1, "outer_planes_before_relaxing": "Se, Mo at 1.7 Å", "on_the_relaxed_bare_face": "each element's outermost atom lies at a depth of 0.0 Å for Se and 1.7 Å for Mo", "hse06_gap_eV": 1.4, "r2scan_rvv10_gap_without_spin_orbit_coupling_eV": 1.0, "spin_orbit_coupling_included": true, "bare_ionisation_energy_eV": 5.4, "bare_electron_affinity_eV": 4.0}, "film": {"formula": "Hf3AlN", "space_group": "Cmcm", "lattice_lengths_A": [3.295, 11.325, 8.834], "face": "(001)", "cells_in_the_ending": 1, "outer_planes_before_relaxing": "Hf, N at 0.4 Å, Hf at 0.7 Å, HfAl at 2.6 Å", "on_the_relaxed_bare_face": "each element's outermost atom lies at a depth of 0.0 Å for Hf, 0.2 Å for N and 2.5 Å for Al", "note": "The lattice lengths are the unstrained crystal's, and the bare levels the strained film's.", "bare_work_function_eV": 3.72}, "fit": "2 cells of Hf₃AlN(001) on 4 of MoSe₂(0001), with [100] along [11-20], in 38.0 Å² and 78 atoms; the film is strained by +1.2% and +0.5% in the plane and −0.1% along its normal", "values": {"electron_barrier_eV": 0.81, "hole_barrier_eV": 0.59, "work_of_separation_J_per_m2": 1.25, "shortest_distance_across_A": 2.66, "interface_dipole_eV": -1.09}, "standard_errors": {}, "definitions": {"electron_barrier_eV": "The substrate's conduction edge less the Fermi level.", "hole_barrier_eV": "The Fermi level less the substrate's valence edge.", "work_of_separation_J_per_m2": "The energy to part the interface into two relaxed slabs, with the film still strained.", "shortest_distance_across_A": "The shortest distance between an atom of the substrate and one of the film.", "interface_dipole_eV": "How far joining raises the film's levels against the substrate's, from where a common vacuum level puts them."}, "search": ["the learned potential PET-MAD, with D3's dispersion, relaxed 32 placings of 2 pairs of endings, and has a work of separation of 1.62 J/m² for this one", "MoSe₂ ends, before relaxing and in one cell of its face, in Se, Mo at 1.7 Å", "Hf₃AlN ends, before relaxing and in one cell of its face, in Hf, N at 0.4 Å, Hf at 0.7 Å, HfAl at 2.6 Å"], "other_endings": ["in the same DFT with Hf₃AlN ending in HfAl, Hf at 1.8 Å, N at 2.2 Å, Hf at 2.6 Å, which ranks 0.20 J/m² behind: electron barrier 0.47 eV, hole barrier 0.93 eV, dipole −0.46 eV and work of separation 1.04 J/m², with a bare work function of 4.00 eV for Hf₃AlN and Al–Se nearest across (its joined cell's furthest atom, of Hf, moved 0.15 Å)"], "bonding": "shortest distance across 2.66 Å (Hf–Se, the film's atom first); contacts within 1.17 times their covalent radii and 0.7 Å of both atoms' shortest: Hf–Se 23.7 per nm² at 2.66–3.00 Å", "structure": {"cell_A": [[3.31, 0.0, 0.0], [0.0, 11.466, 0.0], [0.0, 0.0, 50.4]], "symbols": "Se Mo Se Se Mo Se Se Mo Se Se Mo Se Se Mo Se Se Mo Se Se Mo Se Se Mo Se Se Mo Se Se Mo Se Se Mo Se Se Mo Se Se Mo Se Se Mo Se Se Mo Se Se Mo Se Hf Al Hf N Hf Hf Al Hf N Hf Hf Al Hf N Hf Hf Al Hf N Hf Hf Al Hf N Hf Hf Al Hf N Hf", "substrate_atoms": 48, "positions_from_the_learned_potential_A": [[1.66, 0.96, 6.88], [0.0, 1.91, 8.53], [1.66, 0.95, 10.18], [3.31, 1.91, 13.47], [1.66, 0.96, 15.12], [3.31, 1.91, 16.78], [1.66, 0.96, 20.03], [3.31, 1.91, 21.69], [1.66, 0.96, 23.35], [0.01, 1.93, 26.52], [1.66, 1.2, 28.24], [0.01, 1.93, 30.28], [0.0, 3.82, 6.88], [1.66, 4.78, 8.53], [0.0, 3.82, 10.18], [1.66, 4.78, 13.47], [3.31, 3.82, 15.12], [1.66, 4.78, 16.78], [3.31, 3.82, 20.03], [1.66, 4.78, 21.69], [3.31, 3.82, 23.35], [1.66, 4.84, 26.76], [0.01, 3.66, 28.3], [1.66, 4.84, 29.86], [1.66, 6.69, 6.88], [0.0, 7.64, 8.53], [1.66, 6.69, 10.18], [3.31, 7.64, 13.47], [1.66, 6.69, 15.12], [3.31, 7.64, 16.78], [1.66, 6.69, 20.03], [3.31, 7.64, 21.69], [1.66, 6.69, 23.35], [0.0, 7.59, 26.59], [1.66, 6.92, 28.34], [0.0, 7.79, 30.31], [0.0, 9.55, 6.88], [1.66, 10.51, 8.53], [0.0, 9.55, 10.18], [1.66, 10.51, 13.47], [3.31, 9.56, 15.12], [1.66, 10.51, 16.78], [3.31, 9.56, 20.03], [1.66, 10.51, 21.69], [3.31, 9.56, 23.35], [1.66, 10.58, 26.65], [0.01, 9.43, 28.23], [1.66, 10.61, 29.68], [1.66, 4.95, 43.3], [0.0, 2.56, 43.52], [1.66, 1.18, 41.59], [0.01, 11.16, 41.18], [0.01, 3.97, 40.84], [0.01, 0.19, 39.02], [1.66, 2.52, 39.01], [0.0, 3.98, 37.18], [0.01, 11.18, 36.82], [1.66, 1.2, 36.43], [1.66, 4.84, 34.69], [0.01, 2.48, 34.4], [1.66, 1.08, 32.44], [0.01, 11.01, 32.42], [0.01, 4.08, 31.93], [0.0, 10.68, 43.3], [1.66, 8.3, 43.52], [0.01, 6.92, 41.59], [1.66, 5.43, 41.18], [1.66, 9.7, 40.84], [1.66, 5.92, 39.02], [0.01, 8.26, 39.01], [1.66, 9.71, 37.18], [1.66, 5.44, 36.82], [0.01, 6.89, 36.43], [0.01, 10.75, 34.62], [1.66, 8.4, 34.65], [0.0, 6.87, 32.92], [1.66, 5.45, 32.63], [1.66, 9.61, 32.11]], "relaxed_positions_A": [[1.66, 0.96, 6.88], [0.0, 1.91, 8.53], [1.66, 0.95, 10.18], [3.31, 1.91, 13.47], [1.66, 0.96, 15.12], [3.31, 1.91, 16.78], [1.66, 0.96, 20.03], [3.31, 1.91, 21.69], [1.66, 0.96, 23.35], [0.01, 1.95, 26.5], [1.66, 1.28, 28.23], [0.01, 1.94, 30.31], [0.0, 3.82, 6.88], [1.66, 4.78, 8.53], [0.0, 3.82, 10.18], [1.66, 4.78, 13.47], [3.31, 3.82, 15.12], [1.66, 4.78, 16.78], [3.31, 3.82, 20.03], [1.66, 4.78, 21.69], [3.31, 3.82, 23.35], [1.66, 4.86, 26.74], [0.01, 3.68, 28.3], [1.66, 4.89, 29.86], [1.66, 6.69, 6.88], [0.0, 7.64, 8.53], [1.66, 6.69, 10.18], [3.31, 7.64, 13.47], [1.66, 6.69, 15.12], [3.31, 7.64, 16.78], [1.66, 6.69, 20.03], [3.31, 7.64, 21.69], [1.66, 6.69, 23.35], [0.01, 7.59, 26.53], [1.66, 6.96, 28.3], [0.01, 7.82, 30.39], [0.0, 9.55, 6.88], [1.66, 10.51, 8.53], [0.0, 9.55, 10.18], [1.66, 10.51, 13.47], [3.31, 9.56, 15.12], [1.66, 10.51, 16.78], [3.31, 9.56, 20.03], [1.66, 10.51, 21.69], [3.31, 9.56, 23.35], [1.66, 10.59, 26.64], [0.01, 9.4, 28.22], [1.66, 10.62, 29.65], [1.66, 4.89, 43.32], [0.0, 2.5, 43.54], [1.66, 1.12, 41.61], [0.01, 11.1, 41.2], [0.01, 3.91, 40.86], [0.01, 0.13, 39.04], [1.66, 2.46, 39.03], [0.0, 3.91, 37.2], [0.01, 11.11, 36.84], [1.66, 1.13, 36.42], [1.66, 4.77, 34.69], [0.01, 2.46, 34.47], [1.66, 1.08, 32.45], [0.01, 11.02, 32.43], [0.01, 4.07, 31.94], [0.0, 10.62, 43.32], [1.66, 8.23, 43.54], [0.01, 6.85, 41.61], [1.66, 5.37, 41.2], [1.66, 9.64, 40.86], [1.66, 5.86, 39.04], [0.01, 8.19, 39.03], [1.66, 9.65, 37.2], [1.66, 5.38, 36.84], [0.01, 6.84, 36.43], [0.01, 10.67, 34.62], [1.66, 8.36, 34.66], [0.01, 6.83, 32.96], [1.66, 5.46, 32.64], [1.66, 9.62, 32.12]], "largest_force_eV_per_A": 0.071}, "run_times": ["structure search with the learned potential PET-MAD and D3 (78 atoms): 128 s on 16 vCPUs (AMD EPYC).", "r²SCAN+rVV10 potentials and edges of a bulk crystal in our DFT code (6 atoms): 5 s on 16 vCPUs (AMD EPYC).", "HSE06 band edges of a bulk crystal in our DFT code (6 atoms): 9 s on 16 vCPUs (AMD EPYC).", "r²SCAN+rVV10 relaxation of a slab in our DFT code, 5 runs (30 to 78 atoms): 46 to 563 s each on 16 vCPUs (AMD EPYC, Intel Xeon).", "r²SCAN+rVV10 single point of a slab in our DFT code, 5 runs (30 to 78 atoms): 55 to 1,052 s each on 16 vCPUs (Intel Xeon)."]}